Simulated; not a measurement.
{"series": "Pairs of Mg on a site of Ga with a defect on a site of As in zinc-blende GaAs, at the charge -2", "what_changes": "the partner", "about": "These values are gathered from the members' own records, and the series may have further members that aren't given here. A pair of members is compared in the methods that have both. The methods disagree on it if two put it in opposite orders, each by more than any stated margin, and it's otherwise too close to tell if one is within that margin. Signs are counted likewise. A percentage is null where the mean size is within the margin. Agreement between methods doesn't show that they're right.", "quantities": [{"quantity": "the relaxation volume with the Fermi level tied to the valence band's edge, in Å³", "methods_and_checks": ["Plane-wave PAW DFT, from supercells' stresses, with each method on its own lattice. Against measurements, and as a share of their mean size, HSE06 missed the volumes of 12 dopants in Si, Ge, GaAs and diamond by 20% on average, the pressure shifts of 16 levels in Si, Ge, GaAs and InP by 19%, and the traceless dipoles of 6 defects in Si and diamond by 26%, with every clear sign right. Most of those levels' shifts are largely the band's own. No other host was checked, and so no oxide or nitride."], "members": [{"member": "O on a site of As", "HSE06": -14.2, "DD-r²SCAN": -14.0, "r²SCAN": -14.2}, {"member": "a vacancy of As", "HSE06": -19.6, "DD-r²SCAN": -19.2, "r²SCAN": -19.9, "HSEsol": -20.5}], "agreement": {"margin": 0.7, "all methods": {"on_each_member's_sign": {"agree": 2, "disagree": 0}, "on_each_pair's_order": {"agree": 1, "disagree": 0}}, "DD-r²SCAN against HSE06": {"on_each_member's_sign": {"agree": 2, "disagree": 0}, "on_each_pair's_order": {"agree": 1, "disagree": 0}, "mean_difference": 0.3, "mean_absolute_difference_as_percent_of_the_mean_size": 1.8, "mean_absolute_difference_in_changes_between_members_as_percent_of_their_mean_size": 3.7}, "r²SCAN against HSE06": {"on_each_member's_sign": {"agree": 2, "disagree": 0}, "on_each_pair's_order": {"agree": 1, "disagree": 0}, "mean_difference": -0.15, "mean_absolute_difference_as_percent_of_the_mean_size": 0.9, "mean_absolute_difference_in_changes_between_members_as_percent_of_their_mean_size": 5.6}}}]}